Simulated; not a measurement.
{"series": "Adsorption of HF on β-Ga₂O₃(010), beyond DFT", "what_changes": "how the surface is ended", "about": "These values are gathered from the members' own records, and the series may have further members that aren't given here. A pair of members is compared in the methods that have both. The methods disagree on it if two put it in opposite orders, each by more than any stated margin, and it's otherwise too close to tell if one is within that margin. Signs are counted likewise. A percentage is null where the mean size is within the margin. Agreement between methods doesn't show that they're right.", "quantities": [{"quantity": "adsorption energy, in eV", "methods_and_checks": ["Plane-wave PAW DFT, with one adsorbate in a periodic slab's cell. A learned potential proposed the poses, r²SCAN+rVV10 relaxed the best, and the other functionals took its lowest structure, which they relaxed again on metals and left as it was elsewhere, so another form may be lower in them. Each value is for the lowest structure found in which the adsorbate stays whole, counted from the clean slab and the free adsorbate, and is negative for binding. A member that reacted in every start, or in effect in its lowest structure, is missing. Reactions weren't searched for and no barrier was calculated, so a member with no remark on a lower product may be only metastable too. Members can also differ in their cell, as each one's coverage shows, and unlike surfaces in their slab's thickness and in how fully they're ended. The methods beyond DFT are single points on r²SCAN+rVV10's structures. The RPA takes the whole slab and PBEsol's orbitals, and rSE adds renormalised single excitations. A CCSD(T)-corrected value is RPA+rSE's on the slab, or failing that r²SCAN+rVV10's, plus CCSD(T)'s difference from it on a capped cluster."], "members": [{"member": "fluorinated β-Ga₂O₃(010), with 2.9 terminal F and 8.7 bridging F per nm²", "note": "0.7 per nm²; F bonded to the surface's Ga at 1.95 Å, hydrogen-bonded; counted from a metastable form of the clean slab; in r²SCAN+rVV10 its class is unchecked against measurements; in RPA+rSE its class is unchecked against measurements", "RPA+rSE": -1.22, "RPA": -1.11, "r²SCAN+rVV10": -1.37, "rev-vdW-DF2": -1.13, "RPBE-D3": -0.88, "HSE06-D3": -1.18, "ωB97M-V": -1.22}, {"member": "hydroxylated β-Ga₂O₃(010), with 5.8 terminal OH and 5.8 bridging OH per nm²", "note": "0.7 per nm²; hydrogen-bonded; counted from a metastable form of the clean slab; the search also met a lower product of a reaction, at -1.23 eV in r²SCAN+rVV10; in r²SCAN+rVV10 its class is unchecked against measurements; in RPA+rSE its class is unchecked against measurements", "RPA+rSE": -0.73, "RPA": -0.63, "r²SCAN+rVV10": -0.86, "rev-vdW-DF2": -0.78, "RPBE-D3": -0.69, "HSE06-D3": -0.8, "ωB97M-V": -0.74}], "agreement": {"margin": 0.05, "all methods": {"on_each_member's_sign": {"agree": 2, "disagree": 0}, "on_each_pair's_order": {"agree": 1, "disagree": 0}}, "RPA against RPA+rSE": {"on_each_member's_sign": {"agree": 2, "disagree": 0}, "on_each_pair's_order": {"agree": 1, "disagree": 0}, "mean_difference": 0.105, "mean_absolute_difference_as_percent_of_the_mean_size": 10.8, "mean_absolute_difference_in_changes_between_members_as_percent_of_their_mean_size": 2.0}, "r²SCAN+rVV10 against RPA+rSE": {"on_each_member's_sign": {"agree": 2, "disagree": 0}, "on_each_pair's_order": {"agree": 1, "disagree": 0}, "mean_difference": -0.14, "mean_absolute_difference_as_percent_of_the_mean_size": 14.4, "mean_absolute_difference_in_changes_between_members_as_percent_of_their_mean_size": 4.1}, "rev-vdW-DF2 against RPA+rSE": {"on_each_member's_sign": {"agree": 2, "disagree": 0}, "on_each_pair's_order": {"agree": 1, "disagree": 0}, "mean_difference": 0.02, "mean_absolute_difference_as_percent_of_the_mean_size": 7.2, "mean_absolute_difference_in_changes_between_members_as_percent_of_their_mean_size": 28.6}, "RPBE-D3 against RPA+rSE": {"on_each_member's_sign": {"agree": 2, "disagree": 0}, "on_each_pair's_order": {"agree": 1, "disagree": 0}, "mean_difference": 0.19, "mean_absolute_difference_as_percent_of_the_mean_size": 19.5, "mean_absolute_difference_in_changes_between_members_as_percent_of_their_mean_size": 61.2}, "HSE06-D3 against RPA+rSE": {"on_each_member's_sign": {"agree": 2, "disagree": 0}, "on_each_pair's_order": {"agree": 1, "disagree": 0}, "mean_difference": -0.015, "mean_absolute_difference_as_percent_of_the_mean_size": 5.6, "mean_absolute_difference_in_changes_between_members_as_percent_of_their_mean_size": 22.4}, "ωB97M-V against RPA+rSE": {"on_each_member's_sign": {"agree": 2, "disagree": 0}, "on_each_pair's_order": {"agree": 1, "disagree": 0}, "mean_difference": -0.005, "mean_absolute_difference_as_percent_of_the_mean_size": 0.5, "mean_absolute_difference_in_changes_between_members_as_percent_of_their_mean_size": 2.0}}}]}